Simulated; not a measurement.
{"reaction": "WH2Cp2 + PH3 → WH(PH2)Cp2 + H2", "what": "Protolysis in the gas: the PH2 of PH3 takes the place of H on W, and that leaves with its H.", "abbreviations": {"Cp": "cyclopentadienyl, C5H5"}, "about": "One reaction of two uncharged molecules in the gas. The first is a precursor for atomic layer or chemical vapour deposition, a fragment of one or the product of its earlier exchanges, and the other a co-reactant, etchant, by-product or radical that it may meet. Such reactions run where doses overlap, and are only analogues of those on a surface. The reaction was listed by rule, so the same pair may react faster in another way, and its molecules may never have been made. Each is taken as a monomer, though some, such as BH3 and many of Al's, dimerise. Formulas show which atoms are joined, and no multiple bonds.", "method": {"program": "PySCF 2.15.1, in Gaussian basis sets with density fitting. Elements beyond Kr have scalar-relativistic core potentials, and lighter ones no relativity.", "search": "The learned potential OrbMol-v2 searched each molecule's shapes, conformers and spins. It sought the path from random guesses with the bonds half made, and by drawing the free molecules together, and followed each saddle down on both sides. Isomers of one complex are taken to interconvert freely.", "structures": "The lowest few forms of each molecule and the lowest path's saddles were relaxed in ωB97X-D3(BJ), in def2-TZVP with def2-SVP on C and H. So were that path's intermediates, and the reactants' complex and the deepest one where the potential binds them by over 34 kJ/mol, in one whole spin. That functional also gave the harmonic vibrations (by finite differences), the dipoles, the Mayer bond orders and the Hirshfeld charges, whose free atoms are spherical, spin-restricted Hartree–Fock ones.", "energies": "Single points on those structures in def2-TZVPD, with no counterpoise correction. ωB97M-V is the main method, and each molecule has the spin that is lowest in it. Open shells are unrestricted, and so is a singlet saddle, pair's complex or molecule with a partly filled d shell, where ωB97X-D3(BJ) finds that lower. Those states were tested for stability only in that functional, from which the others start. The d⁰ molecules of Cr, Ru and Os were tested too, unless a doubt says otherwise, but are taken as open shells only where all four functionals prefer that by 8 kJ/mol or more, since exact exchange favours it. Other singlet molecules are restricted and untested. r²SCAN has no exact exchange, and usually puts barriers too low. Spin–orbit coupling is left out, but for the levels of free O, OH and halogen atoms, which are from separate first-order PBE0 runs in our DFT code.", "thermal_terms": "Ideal gases at 1 bar, of rigid rotors with unscaled harmonic vibrations, each in one conformer. The entropy of modes under about 100 cm⁻¹ is damped by Grimme's formula. All the methods share these terms."}, "known_errors": ["Against measurements on small molecules, ωB97M-V missed three of our five marks. Its reaction enthalpies are off by 7 kJ/mol on average (8%) in 27 cases with no transition metal, which passed, and by 20 (24%) in 14 with one, which missed. Its 16 rates of abstraction are off threefold on average, which passed. Its 12 other rates are off twentyfold, and their changes between like cases by 106%, which missed. The worst are its only two of transition metals: Ti(NMe2)4 with NH3 is ten million times too slow, for no known reason, and Fe(CO)4 with H2, which changes spin, 20,000 times too fast. Its 20 activation energies are off by 7 kJ/mol (42%), which missed. In that order CCSD(T), which lacks that Ti case, is off by 6%, 16%, elevenfold, eightfold and 21%. Four more cases have no calculated rate. Nearly all the rates are of silanes and germanes, and none is of Mo, W, Ru, Rh or Ir, nor of an exchange between centres, a silylation, an addition to an oxo or a transfer of O.", "In 47 random cases with a rate, most of them small, a separate search from other random starts gave one over ten times higher in 1 (2%), by 300,000 times, and over ten times lower in 2.", "DFT refines only the potential's lowest saddle for a stage, unless that fails. "], "molecules": {"WH2Cp2": {"spin": "singlet", "reacting_bonds": ["W–H 1.70 Å, order 0.90"], "charges_e": ["W +0.17"], "dipole_D": 1.55, "symmetry_number": 2}, "PH3": {"spin": "singlet", "reacting_bonds": ["H–P 1.42 Å, order 0.98"], "dipole_D": 0.72, "symmetry_number": 3}, "WH(PH2)Cp2": {"spin": "singlet", "reacting_bonds": ["W–P 2.52 Å, order 0.98"], "charges_e": ["W +0.21"], "dipole_D": 4.06, "symmetry_number": 1}, "H2": {"spin": "singlet", "reacting_bonds": ["H–H 0.76 Å, order 1.00"], "dipole_D": 0.0, "symmetry_number": 2}}, "reaction_enthalpy_at_298_K_kJ_mol": {"ωB97M-V": 2.8, "PW6B95-D3(BJ)": -5.4, "PBE0-D3(BJ)": -3.8, "r²SCAN-D4": -0.6, "range": "8.2 kJ/mol, of values near zero", "signs": "differ"}, "of_which_zero_point_kJ_mol": -7.4, "reaction_entropy_at_298_K_J_mol_K": -26.8, "ωB97M-V_reaction_free_energy_at_1_bar_kJ_mol": {"100 °C": 12.9, "200 °C": 15.3, "300 °C": 17.4, "400 °C": 19.3}, "paths": [{"whole_spin": "singlet", "tries": 192, "path": "The lowest found, which DFT didn't confirm whole, so it has no rate. A lower one may exist.", "stages": [{"no_saddle_in_DFT": "The potential has one between the reactants' complex and an intermediate that of the reacting bonds has only the old W–H and the new W–P. DFT converged one from it, but its descents didn't reach those minima.", "electronic_energy_of_the_potentials_saddle_over_the_free_reactants_kJ_mol": {"ωB97M-V": 371.9, "PW6B95-D3(BJ)": 340.0, "PBE0-D3(BJ)": 330.3, "r²SCAN-D4": 325.6, "range": "46.3 kJ/mol, 14% of their mean size", "signs": "agree"}}, {"no_saddle_in_DFT": "The potential has one between an intermediate that of the reacting bonds has only the old W–H and the new W–P and the products' complex. DFT converged one from it, but its descents didn't reach those minima.", "electronic_energy_of_the_potentials_saddle_over_the_free_reactants_kJ_mol": {"ωB97M-V": 431.0, "PW6B95-D3(BJ)": 391.4, "PBE0-D3(BJ)": 382.3, "r²SCAN-D4": 377.5, "range": "53.5 kJ/mol, 14% of their mean size", "signs": "agree"}}], "lowest_complexes_found": [{"what": "an intermediate that of the reacting bonds has only the old W–H and the new W–P", "enthalpy_over_the_free_reactants_at_298_K_kJ_mol": {"ωB97M-V": 178.5, "PW6B95-D3(BJ)": 170.3, "PBE0-D3(BJ)": 158.6, "r²SCAN-D4": 150.5, "range": "28.0 kJ/mol, 17% of their mean size", "signs": "agree"}, "entropy_at_298_K_J_mol_K": -141.3, "parting": ["W–H 1.68 Å, order 0.87", "H–P 2.51 Å, order 0.05"], "forming": ["W–P 2.62 Å, order 0.92", "H–H 1.73 Å, order 0.03"], "other_bonds_between_the_two": ["W–H 1.68 Å, order 0.87"], "charge_on_the_first_reactants_atoms_e": 0.29}]}], "run_times": ["search over shapes, conformers and spins, with the learned potential OrbMol-v2, 3 runs (2 to 23 atoms): 12 to 240 s each on 4 vCPUs (AMD EPYC, Intel Xeon).", "ωB97X-D3(BJ) relaxations and vibrations, and single points in four functionals, in PySCF, 2 runs (23 to 25 atoms): 2,770 to 5,054 s each on 8 vCPUs (AMD EPYC, Intel Xeon).", "ωB97X-D3(BJ) relaxations and vibrations, and single points in four functionals, in PySCF, 2 runs (2 to 4 atoms): 8 to 21 s each on 4 vCPUs (AMD EPYC).", "search over shapes, conformers and spins, with the learned potential OrbMol-v2 (25 atoms): 153 s on 16 vCPUs (Intel Xeon).", "search for a reaction's path, with the learned potential OrbMol-v2, 2 runs (27 atoms): 2,385 to 2,799 s each on 16 vCPUs (AMD EPYC).", "ωB97X-D3(BJ) saddle search and vibrations, and single points in four functionals, in PySCF, 2 runs (27 atoms): 12,174 to 25,921 s each on 8 vCPUs (AMD EPYC).", "ωB97X-D3(BJ) relaxation of a complex, its vibrations, and single points in four functionals, in PySCF (27 atoms): 4,500 s on 8 vCPUs (AMD EPYC)."]}